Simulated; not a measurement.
{"series": "Guests at the Σ3 (112)[1-10] symmetric tilt boundary of Ir (fcc)", "what_changes": "the guest", "about": "These values are gathered from the members' own records, and the series may have further members that aren't given here. A pair of members is compared in the methods that have both. The methods disagree on it if two put it in opposite orders, each by more than any stated margin, and it's otherwise too close to tell if one is within that margin. Signs are counted likewise. A percentage is null where the mean size is within the margin. Agreement between methods doesn't show that they're right.", "quantities": [{"quantity": "segregation energy, in eV: the guest's lowest form at the boundary less its lowest in the bulk, so negative where it's bound", "methods_and_checks": [{"for": ["H", "B", "C", "N", "O", "F", "Mg", "Al", "Si", "P", "S", "Cl", "Ti", "Cu", "Zn", "Ge", "Nb", "Mo", "Ru", "Ag", "Sn", "Ta", "W", "Th"], "about": "r²SCAN relaxations, from a learned potential's search, with the other methods as single points on those structures, scaled to their own lattices. They're at 0 K, with one guest in a small periodic cell. In our tests on 14 cases in metals, twice the area moved the lowest segregation energy by 0.04 eV on average (6% of the mean size, and at most 0.20 eV), and the change in the work of separation by 0.05 eV on average (5% of the mean size, and at most 0.39 eV). Harder searches on other potentials found a form over 0.05 eV lower, in the bulk or at the boundary, in none of 40 random cases, and on the faces in 1 of 40. This sort missed its lab check, of segregation energies in metals. Differences between guests' enthalpies in one metal were off by 0.43 eV, or 139% of their measured size. The median of three of our higher-energy boundaries stood for a polycrystal. Ours is the lowest site's energy at 0 K, while a measurement is made hot, and averages over many sites."}, {"for": ["Mn", "Co"], "about": "r²SCAN relaxations, from a learned potential's search, with the other methods as single points on those structures, scaled to their own lattices. They're at 0 K, with one guest in a small periodic cell. In our tests on 14 cases in metals, twice the area moved the lowest segregation energy by 0.04 eV on average (6% of the mean size, and at most 0.20 eV), and the change in the work of separation by 0.05 eV on average (5% of the mean size, and at most 0.39 eV). Harder searches on other potentials found a form over 0.05 eV lower, in the bulk or at the boundary, in none of 40 random cases, and on the faces in 1 of 40. This sort missed its lab check, of segregation energies in metals. Differences between guests' enthalpies in one metal were off by 0.43 eV, or 139% of their measured size. The median of three of our higher-energy boundaries stood for a polycrystal. Ours is the lowest site's energy at 0 K, while a measurement is made hot, and averages over many sites."}], "members": [{"member": "H", "r²SCAN": -0.71, "PBEsol": -0.63, "RPBE": -0.62}, {"member": "B", "r²SCAN": -1.6, "PBEsol": -1.73, "RPBE": -1.45}, {"member": "C", "r²SCAN": -1.06, "PBEsol": -1.12, "RPBE": -0.92}, {"member": "N", "r²SCAN": -0.65, "PBEsol": -0.83, "RPBE": -0.59}, {"member": "O", "r²SCAN": -0.66, "PBEsol": -0.87, "RPBE": -0.58}, {"member": "F", "r²SCAN": -1.45, "PBEsol": -1.34, "RPBE": -1.31}, {"member": "Mg", "r²SCAN": -0.15, "PBEsol": -0.12, "RPBE": -0.13}, {"member": "Al", "r²SCAN": -0.08, "PBEsol": -0.1, "RPBE": -0.08}, {"member": "Si", "r²SCAN": -0.5, "PBEsol": -0.51, "RPBE": -0.48}, {"member": "P", "r²SCAN": -1.37, "PBEsol": -1.23, "RPBE": -1.26}, {"member": "S", "r²SCAN": -1.17, "PBEsol": -1.12, "RPBE": -1.05}, {"member": "Cl", "r²SCAN": -1.72, "PBEsol": -1.61, "RPBE": -1.57}, {"member": "Ti", "r²SCAN": -0.08, "PBEsol": -0.07, "RPBE": -0.08}, {"member": "Mn", "r²SCAN": -0.06, "PBEsol": -0.02, "RPBE": -0.04}, {"member": "Co", "r²SCAN": -0.1, "PBEsol": -0.11, "RPBE": -0.1}, {"member": "Cu", "r²SCAN": -0.22, "PBEsol": -0.2, "RPBE": -0.19}, {"member": "Zn", "r²SCAN": -0.16, "PBEsol": -0.15, "RPBE": -0.14}, {"member": "Ge", "r²SCAN": -0.58, "PBEsol": -0.59, "RPBE": -0.56}, {"member": "Nb", "r²SCAN": -0.1, "PBEsol": -0.1, "RPBE": -0.09}, {"member": "Mo", "r²SCAN": -0.05, "PBEsol": -0.06, "RPBE": -0.05}, {"member": "Ru", "r²SCAN": 0.02, "PBEsol": 0.01, "RPBE": 0.01}, {"member": "Ag", "r²SCAN": -0.45, "PBEsol": -0.44, "RPBE": -0.44}, {"member": "Sn", "r²SCAN": -0.59, "PBEsol": -0.63, "RPBE": -0.58}, {"member": "Ta", "r²SCAN": -0.1, "PBEsol": -0.1, "RPBE": -0.09}, {"member": "W", "r²SCAN": -0.05, "PBEsol": -0.06, "RPBE": -0.05}, {"member": "Th", "r²SCAN": -1.89, "PBEsol": -1.85, "RPBE": -1.73}], "agreement": {"margin": 0.05, "PBEsol against r²SCAN": {"on_each_member's_sign": {"agree": 22, "disagree": 0, "too_close_to_tell": 4}, "on_each_pair's_order": {"agree": 276, "disagree": 2, "too_close_to_tell": 47}, "mean_difference": -0.00192, "mean_absolute_difference_as_percent_of_the_mean_size": 8.7, "mean_absolute_difference_in_changes_between_members_as_percent_of_their_mean_size": 12.7}, "RPBE against r²SCAN": {"on_each_member's_sign": {"agree": 22, "disagree": 0, "too_close_to_tell": 4}, "on_each_pair's_order": {"agree": 275, "disagree": 0, "too_close_to_tell": 50}, "mean_difference": 0.0523, "mean_absolute_difference_as_percent_of_the_mean_size": 8.9, "mean_absolute_difference_in_changes_between_members_as_percent_of_their_mean_size": 9.7}}}, {"quantity": "change in the ideal work of separation, in eV for each guest, when the boundary is parted into two free faces, with the guest in its lowest form on or just under either face", "methods_and_checks": [{"for": ["H", "B", "C", "N", "O", "F", "Mg", "Al", "Si", "P", "S", "Cl", "Ti", "Cu", "Zn", "Ge", "Nb", "Mo", "Ru", "Ag", "Sn", "Ta", "W", "Th"], "about": "r²SCAN relaxations, from a learned potential's search, with the other methods as single points on those structures, scaled to their own lattices. They're at 0 K, with one guest in a small periodic cell. In our tests on 14 cases in metals, twice the area moved the lowest segregation energy by 0.04 eV on average (6% of the mean size, and at most 0.20 eV), and the change in the work of separation by 0.05 eV on average (5% of the mean size, and at most 0.39 eV). Harder searches on other potentials found a form over 0.05 eV lower, in the bulk or at the boundary, in none of 40 random cases, and on the faces in 1 of 40. This sort passed its lab check, of the sign of a guest's effect on cohesion in metals. Most of those measurements are loose, and the size of the change is unchecked."}, {"for": ["Mn", "Co"], "about": "r²SCAN relaxations, from a learned potential's search, with the other methods as single points on those structures, scaled to their own lattices. They're at 0 K, with one guest in a small periodic cell. In our tests on 14 cases in metals, twice the area moved the lowest segregation energy by 0.04 eV on average (6% of the mean size, and at most 0.20 eV), and the change in the work of separation by 0.05 eV on average (5% of the mean size, and at most 0.39 eV). Harder searches on other potentials found a form over 0.05 eV lower, in the bulk or at the boundary, in none of 40 random cases, and on the faces in 1 of 40. This sort passed its lab check, of the sign of a guest's effect on cohesion in metals. Most of those measurements are loose, and the size of the change is unchecked."}], "members": [{"member": "H", "r²SCAN": -1.2, "PBEsol": -1.13, "RPBE": -1.12}, {"member": "B", "r²SCAN": -0.49, "PBEsol": -0.35, "RPBE": -0.33}, {"member": "C", "r²SCAN": -1.51, "PBEsol": -1.26, "RPBE": -1.4}, {"member": "N", "r²SCAN": -2.82, "PBEsol": -2.75, "RPBE": -2.88}, {"member": "O", "r²SCAN": -3.78, "PBEsol": -3.88, "RPBE": -3.86}, {"member": "F", "r²SCAN": -3.58, "PBEsol": -3.83, "RPBE": -3.59}, {"member": "Mg", "r²SCAN": -1.17, "PBEsol": -1.45, "RPBE": -1.02}, {"member": "Al", "r²SCAN": -0.57, "PBEsol": -0.67, "RPBE": -0.4}, {"member": "Si", "r²SCAN": -1.32, "PBEsol": -1.28, "RPBE": -1.15}, {"member": "P", "r²SCAN": -2.58, "PBEsol": -2.57, "RPBE": -2.34}, {"member": "S", "r²SCAN": -3.94, "PBEsol": -3.79, "RPBE": -3.71}, {"member": "Cl", "r²SCAN": -5.34, "PBEsol": -5.16, "RPBE": -5.17}, {"member": "Ti", "r²SCAN": -0.2, "PBEsol": -0.2, "RPBE": -0.19}, {"member": "Mn", "r²SCAN": -0.52, "PBEsol": -0.11, "RPBE": -0.21}, {"member": "Co", "r²SCAN": -0.27, "PBEsol": -0.08, "RPBE": -0.11}, {"member": "Cu", "r²SCAN": -0.67, "PBEsol": -0.76, "RPBE": -0.72}, {"member": "Zn", "r²SCAN": -1.06, "PBEsol": -1.21, "RPBE": -1.08}, {"member": "Ge", "r²SCAN": -2.01, "PBEsol": -2.0, "RPBE": -1.84}, {"member": "Nb", "r²SCAN": -0.13, "PBEsol": -0.12, "RPBE": -0.12}, {"member": "Mo", "r²SCAN": -0.13, "PBEsol": -0.11, "RPBE": -0.12}, {"member": "Ru", "r²SCAN": -0.07, "PBEsol": -0.05, "RPBE": -0.06}, {"member": "Ag", "r²SCAN": -1.61, "PBEsol": -1.57, "RPBE": -1.65}, {"member": "Sn", "r²SCAN": -2.37, "PBEsol": -2.45, "RPBE": -2.25}, {"member": "Ta", "r²SCAN": -0.13, "PBEsol": -0.12, "RPBE": -0.12}, {"member": "W", "r²SCAN": -0.13, "PBEsol": -0.12, "RPBE": -0.12}, {"member": "Th", "r²SCAN": -3.08, "PBEsol": -3.03, "RPBE": -2.55}], "agreement": {"margin": 0.05, "PBEsol against r²SCAN": {"on_each_member's_sign": {"agree": 25, "disagree": 0, "too_close_to_tell": 1}, "on_each_pair's_order": {"agree": 296, "disagree": 6, "too_close_to_tell": 23}, "mean_difference": 0.0242, "mean_absolute_difference_as_percent_of_the_mean_size": 6.7, "mean_absolute_difference_in_changes_between_members_as_percent_of_their_mean_size": 9.9}, "RPBE against r²SCAN": {"on_each_member's_sign": {"agree": 26, "disagree": 0}, "on_each_pair's_order": {"agree": 304, "disagree": 4, "too_close_to_tell": 17}, "mean_difference": 0.0988, "mean_absolute_difference_as_percent_of_the_mean_size": 7.6, "mean_absolute_difference_in_changes_between_members_as_percent_of_their_mean_size": 9.1}}}]}